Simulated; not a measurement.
{"formula": "LaRh3Si7", "space_group": "R-3c", "property": "plasma frequency and Fermi velocity", "method": {"name": "r²SCAN", "program": "The DFT code and BoltzTraP2 26.3.1", "known_error": "In our tests on 28 metals, its plasma frequencies missed the measured ones by 13% in the median and were mostly too high, most of all in the magnets Fe and FeSn, at 1.7 and 2.6 times the measured."}, "notes": ["BoltzTraP2 interpolated the bands from 489 irreducible k-points. The sums over the Fermi surface are at 300 K, without spin–orbit coupling. The plasma frequency is Drude's, unscreened. All electrons are taken to have one mean free path λ, which isn't calculated. Correlations that make electrons heavier are left out."], "caution": "Some of these results are doubtful; see the notes after them.", "structure": {"cell": {"a": 7.688, "c": 20.161}, "sites": [["La", "6b", 0, 0, 0], ["Rh", "18e", 0.3168, 0, 0.25], ["Si", "6a", 0, 0, 0.25], ["Si", "36f", 0.0103, 0.1988, 0.1381]], "relaxed_in": "r²SCAN", "starting_structure": "a guess, made by putting other elements into a known structure and scaling its cell"}, "values": {"plasma_frequency_eV": 1.18, "rms_fermi_velocity_1e5_m_per_s": 3.03, "resistivity_times_mean_free_path_1e-16_ohm_m2": 113, "lowest_plasma_frequency_eV": 0.93, "highest_plasma_frequency_eV": 1.29, "resistivity_times_mean_free_path_along_best_axis_1e-16_ohm_m2": 98.2, "resistivity_times_mean_free_path_along_worst_axis_1e-16_ohm_m2": 164}, "ground_state": {"method": "r²SCAN", "program": "dft", "energy_above_hull_meV_per_atom": 48, "magnetic_order": "none"}, "notes_on_the_results": {"notes": ["The plasma frequency is 1.29 eV in the ab plane and 0.93 along c, with a root mean square of 1.18. On their own k-mesh, these sums have 0.091 states per eV and atom at the Fermi level.", "The resistivity times λ is 98.2 × 10⁻¹⁶ Ω m² in the ab plane and 164 along c, with a harmonic mean of 113.", "In this method it has few carriers, whose number rests on a slight overlap of the bands, so these figures are only rough.", "The remaining notes are on the crystal's structure and ground state.", "The ground state's bands, in r²SCAN, touch or overlap only slightly, and that functional can close a real gap."]}, "run_times": {"this_property": ["r²SCAN single point with band energies, 7 runs (22 atoms, 5×5×5 k-mesh): from 5 s (bands at 32 k-points) to 43 s (bands at 489 k-points) on 16 vCPUs, summing to 2.8 min.", "BoltzTraP2, band interpolation and Boltzmann transport, 4 runs (22 atoms, 6 bands): from 2 s (32 irreducible k-points) to 3 s (489 irreducible k-points) on 4 vCPUs (AMD EPYC), summing to 9 s.", "Together these used 46 vCPU-minutes."]}}